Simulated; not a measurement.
{"series": "Thermal ALD from Ni(acac)2 and SiH3CH3", "what_changes": "the film or its face", "about": "These values are gathered from the members' own records, and the series may have further members that aren't given here. A pair of members is compared in the methods that have both. The methods disagree on it if two put it in opposite orders, each by more than any stated margin, and it's otherwise too close to tell if one is within that margin. Signs are counted likewise. A percentage is null where the mean size is within the margin. Agreement between methods doesn't show that they're right.", "quantities": [{"quantity": "the lowest temperature at which one dose of the precursor by itself leaves a C atom a nm² in broken ligands, in K", "methods_and_checks": ["Our own mean-field simulations of thermal ALD on one face of the film, every 25 °C from 50 to 650 °C, with rate constants from plane-wave DFT: rev-vdW-DF2's structures and vibrations, and each functional's single points. Doses are 10 Pa of the precursor for 2 s and 100 Pa of each co-reactant for 10 s. optB88-vdW is close kin to rev-vdW-DF2, and RPBE has no dispersion, which can give a molecule a false barrier to landing. The model has only the film's own surface and buries free carbon only where a quantity says so, so it can miss the decomposition that ends a real window. It assumes that by-products never return, so that an uphill cycle can run, that a dose of Si or B limits itself, and that just one layer of a compound film can react in a cycle, and mixes freely. It also assumes that H and a co-reactant's own species don't crowd the precursor's, though in DFT's layers they do. Many windows rest on that, so a note gives rev-vdW-DF2's value with shared crowding where it differs. Each cycle has its own list of steps, whose choice can change a carbon-bearing precursor's growth hundreds of times, and decide whether there is any. A full layer can jam, since a step's products need their whole size in it, which can give a false lack of growth. Growth can be very sensitive to those sizes: making one residue 7% smaller cut one cycle's a hundredfold, and giving fragments that differ only in H their own sizes, in place of one, moved some onsets by over 200 K, in several functionals alike. Growth counts as the film's where it's near its composition, the precursor doesn't go on depositing with its residues, and no one foreign solid stays favoured, with over one atom a nm² of its foreign elements on the face, through all the doses (in unlimited growth, the precursor's) of the last cycle, or of most of the last ones where they swing. One usually is after some dose, so a real film may be impure. Growth doesn't count as self-limited where a longer dose of the precursor, or of a co-reactant with Al or Zn, was found to raise the deposit steeply, to several layers. All four functionals put every checked deposition from a halide, a carbonyl or RuO4 too far uphill, by about half of its enthalpy's mean size, so a lack of growth, or etching, may be false even where they agree. This model missed our pass mark against published processes (70% of each outcome right, and temperatures within 50 K, better than guessing their median and 75% in order). So did an earlier version, whose cases guided its changes. It ran at its own doses, on flat faces, and is fitted to no case, but wasn't built blind to any. Growth counted, self-limited or not, at any temperature that the paper tried, unless one foreign solid stayed favoured. The figures are rev-vdW-DF2's. Its new cases are too few for a pass. Of 6 processes that grew the metal, it grew it in 3, but all of those are just old cases with one more dose. In 6 that grew an oxide or a nitride, it grew no metal, but nothing else either. For 7 precursors, its temperatures of decomposition were a mean 219 K from the published ones (42% of the absolute temperature; +162 K with its sign), or 120 K (23%; +40 K) if their carbon can become graphite, against 85 K for guessing their median. Many of the published ones are only upper bounds, and one is disputed. On the old cases, which are no test of the changes, it grew the metal in 19 of the 24 that did (RPBE in 4, and rev-vdW-DF2 in 2 if every adsorbate crowds every other), and wrongly in 3 of the 11 that didn't. It was off by 78 K (16%; +58 K) in 18 lowest reported temperatures of growth, against 47 K for guessing, and by 267 K (50%; +255 K) in 8 of decomposition, or 126 K (24%; +37 K) with graphite, against 86 K. Temperatures outside 50 to 650 °C count as those ends, and without graphite 9 of the 15 precursors didn't decompose below 650 °C. Most of the processes that grew the metal burn the ligands of Ru, Rh or Ir, and none confirms the model's growth from a chloride, or of a silicide or an aluminide. The model also missed our pass mark on published processes for Co, Cu, Ni, Pt, W and four nitrides, with no silicide or aluminide among them. They were listed beforehand, but the model was then changed after runs on closely related cycles, and a few weren't calculated. In rev-vdW-DF2 it grew the metal in 13 of 15 that did (7 if every adsorbate crowds every other, and 4 in RPBE), though two of those were only a Cu precursor's own decomposition. The count stayed at 13 until more of nitrogen's steps were added, which made it 14, but that came after these results had been seen, so the gain is no test. It grew the metal in just 2 of 12 more that had been set aside as poorer tests. It grew a conducting nitride in 2 of 10 that did, and only from 450 °C. Of 28 that gave an oxide, another nitride or nothing, it wrongly grew the conductor in 11 (4 with that crowding), and nothing in 14. With O₂ or O₃ as the only co-reactant, all 12 processes of Co, Cu, Ni and W really gave oxides, but it gave the metal in 7. It was off by a mean 122 K (23% of the absolute temperature; +89 K with its sign) in 11 lowest reported temperatures of growth, most of all on the nitrides, against 79 K for guessing their median. In 11 temperatures of decomposition, many only bounds and none on Cu or Ni, it was off by 264 K (51%; +264 K), or 135 K (26%; +84 K) with graphite, against 66 K. Those figures count as 650 °C the 2 that didn't grow below that, and the 7 that didn't decompose (1 with graphite)."], "members": [{"member": "NiSi(010)", "note": "Perhaps lower in rev-vdW-DF2, r²SCAN+rVV10, optB88-vdW and RPBE. With shared crowding, 398 K. As the precursor lands, a ligand already lets go of much of its hold on the metal, so its binding includes that, and its first barriers aren't those of the whole molecule. Whether a search finds such a form is partly chance, and can make similar precursors' binding differ by over 2 eV. The precursor's carbon has no sink in the model's main runs, so any that stays shuts the face, and limits the growth by assumption. A lack of deposition by the precursor alone, or a window's upper end, is therefore no sign that it's stable. In the other limit, if its carbon can also become graphite with no barrier, which may be too easy, the precursor alone still stops up to 650 °C in rev-vdW-DF2. Other residues, or fragments that don't reach bare C, can still shut the face, so that is no sign of stability either. Near or below the simulated amounts of O*, DFT's layers rebuild the face or react, so their saturation is unsure, and a real face may go on reacting.", "rev-vdW-DF2": 323.0, "r²SCAN+rVV10": 323.0, "optB88-vdW": 323.0, "RPBE": 323.0}, {"member": "NiSi(111)", "note": "None up to 923 K in RPBE. Perhaps lower in rev-vdW-DF2, r²SCAN+rVV10 and optB88-vdW. Any metal from the precursor by itself grows at this compound face's rates, though it would soon cover the face, so such growth may be false. The precursor's carbon has no sink in the model's main runs, so any that stays shuts the face, and limits the growth by assumption. A lack of deposition by the precursor alone, or a window's upper end, is therefore no sign that it's stable. In the other limit, if its carbon can also become graphite with no barrier, which may be too easy, the precursor alone still stops up to 650 °C in rev-vdW-DF2. Other residues, or fragments that don't reach bare C, can still shut the face, so that is no sign of stability either. Near or below the simulated amounts of O*, DFT's layers rebuild the face or react, so their saturation is unsure, and a real face may go on reacting.", "rev-vdW-DF2": 323.0, "r²SCAN+rVV10": 323.0, "optB88-vdW": 323.0}, {"member": "NiSi₂(111)", "note": "None up to 923 K in RPBE. Perhaps lower in rev-vdW-DF2, r²SCAN+rVV10 and optB88-vdW. The precursor's carbon has no sink in the model's main runs, so any that stays shuts the face, and limits the growth by assumption. A lack of deposition by the precursor alone, or a window's upper end, is therefore no sign that it's stable. In the other limit, if its carbon can also become graphite with no barrier, which may be too easy, the precursor alone still stops up to 650 °C in rev-vdW-DF2. Other residues, or fragments that don't reach bare C, can still shut the face, so that is no sign of stability either. Near or below the simulated amounts of O*, DFT's layers rebuild the face or react, so their saturation is unsure, and a real face may go on reacting.", "rev-vdW-DF2": 323.0, "r²SCAN+rVV10": 323.0, "optB88-vdW": 323.0}], "agreement": {"margin": 25.0, "all methods but RPBE": {"on_each_member's_sign": {"agree": 3, "disagree": 0}, "on_each_pair's_order": {"agree": 0, "disagree": 0, "too_close_to_tell": 3}}, "all methods": {"on_each_member's_sign": {"agree": 3, "disagree": 0}, "on_each_pair's_order": {"agree": 0, "disagree": 0, "too_close_to_tell": 3}}, "r²SCAN+rVV10 against rev-vdW-DF2": {"on_each_member's_sign": {"agree": 3, "disagree": 0}, "on_each_pair's_order": {"agree": 0, "disagree": 0, "too_close_to_tell": 3}, "mean_difference": 0.0, "mean_absolute_difference_as_percent_of_the_mean_size": 0.0, "mean_absolute_difference_in_changes_between_members_as_percent_of_their_mean_size": null}, "optB88-vdW against rev-vdW-DF2": {"on_each_member's_sign": {"agree": 3, "disagree": 0}, "on_each_pair's_order": {"agree": 0, "disagree": 0, "too_close_to_tell": 3}, "mean_difference": 0.0, "mean_absolute_difference_as_percent_of_the_mean_size": 0.0, "mean_absolute_difference_in_changes_between_members_as_percent_of_their_mean_size": null}}}, {"quantity": "the width of the film's window of self-limited growth up to 400 °C, in K (25 for each temperature in it)", "methods_and_checks": ["Our own mean-field simulations of thermal ALD on one face of the film, every 25 °C from 50 to 650 °C, with rate constants from plane-wave DFT: rev-vdW-DF2's structures and vibrations, and each functional's single points. Doses are 10 Pa of the precursor for 2 s and 100 Pa of each co-reactant for 10 s. optB88-vdW is close kin to rev-vdW-DF2, and RPBE has no dispersion, which can give a molecule a false barrier to landing. The model has only the film's own surface and buries free carbon only where a quantity says so, so it can miss the decomposition that ends a real window. It assumes that by-products never return, so that an uphill cycle can run, that a dose of Si or B limits itself, and that just one layer of a compound film can react in a cycle, and mixes freely. It also assumes that H and a co-reactant's own species don't crowd the precursor's, though in DFT's layers they do. Many windows rest on that, so a note gives rev-vdW-DF2's value with shared crowding where it differs. Each cycle has its own list of steps, whose choice can change a carbon-bearing precursor's growth hundreds of times, and decide whether there is any. A full layer can jam, since a step's products need their whole size in it, which can give a false lack of growth. Growth can be very sensitive to those sizes: making one residue 7% smaller cut one cycle's a hundredfold, and giving fragments that differ only in H their own sizes, in place of one, moved some onsets by over 200 K, in several functionals alike. Growth counts as the film's where it's near its composition, the precursor doesn't go on depositing with its residues, and no one foreign solid stays favoured, with over one atom a nm² of its foreign elements on the face, through all the doses (in unlimited growth, the precursor's) of the last cycle, or of most of the last ones where they swing. One usually is after some dose, so a real film may be impure. Growth doesn't count as self-limited where a longer dose of the precursor, or of a co-reactant with Al or Zn, was found to raise the deposit steeply, to several layers. All four functionals put every checked deposition from a halide, a carbonyl or RuO4 too far uphill, by about half of its enthalpy's mean size, so a lack of growth, or etching, may be false even where they agree. This model missed our pass mark against published processes (70% of each outcome right, and temperatures within 50 K, better than guessing their median and 75% in order). So did an earlier version, whose cases guided its changes. It ran at its own doses, on flat faces, and is fitted to no case, but wasn't built blind to any. Growth counted, self-limited or not, at any temperature that the paper tried, unless one foreign solid stayed favoured. The figures are rev-vdW-DF2's. Its new cases are too few for a pass. Of 6 processes that grew the metal, it grew it in 3, but all of those are just old cases with one more dose. In 6 that grew an oxide or a nitride, it grew no metal, but nothing else either. For 7 precursors, its temperatures of decomposition were a mean 219 K from the published ones (42% of the absolute temperature; +162 K with its sign), or 120 K (23%; +40 K) if their carbon can become graphite, against 85 K for guessing their median. Many of the published ones are only upper bounds, and one is disputed. On the old cases, which are no test of the changes, it grew the metal in 19 of the 24 that did (RPBE in 4, and rev-vdW-DF2 in 2 if every adsorbate crowds every other), and wrongly in 3 of the 11 that didn't. It was off by 78 K (16%; +58 K) in 18 lowest reported temperatures of growth, against 47 K for guessing, and by 267 K (50%; +255 K) in 8 of decomposition, or 126 K (24%; +37 K) with graphite, against 86 K. Temperatures outside 50 to 650 °C count as those ends, and without graphite 9 of the 15 precursors didn't decompose below 650 °C. Most of the processes that grew the metal burn the ligands of Ru, Rh or Ir, and none confirms the model's growth from a chloride, or of a silicide or an aluminide. The model also missed our pass mark on published processes for Co, Cu, Ni, Pt, W and four nitrides, with no silicide or aluminide among them. They were listed beforehand, but the model was then changed after runs on closely related cycles, and a few weren't calculated. In rev-vdW-DF2 it grew the metal in 13 of 15 that did (7 if every adsorbate crowds every other, and 4 in RPBE), though two of those were only a Cu precursor's own decomposition. The count stayed at 13 until more of nitrogen's steps were added, which made it 14, but that came after these results had been seen, so the gain is no test. It grew the metal in just 2 of 12 more that had been set aside as poorer tests. It grew a conducting nitride in 2 of 10 that did, and only from 450 °C. Of 28 that gave an oxide, another nitride or nothing, it wrongly grew the conductor in 11 (4 with that crowding), and nothing in 14. With O₂ or O₃ as the only co-reactant, all 12 processes of Co, Cu, Ni and W really gave oxides, but it gave the metal in 7. It was off by a mean 122 K (23% of the absolute temperature; +89 K with its sign) in 11 lowest reported temperatures of growth, most of all on the nitrides, against 79 K for guessing their median. In 11 temperatures of decomposition, many only bounds and none on Cu or Ni, it was off by 264 K (51%; +264 K), or 135 K (26%; +84 K) with graphite, against 66 K. Those figures count as 650 °C the 2 that didn't grow below that, and the 7 that didn't decompose (1 with graphite)."], "members": [{"member": "NiSi(010)", "note": "As the precursor lands, a ligand already lets go of much of its hold on the metal, so its binding includes that, and its first barriers aren't those of the whole molecule. Whether a search finds such a form is partly chance, and can make similar precursors' binding differ by over 2 eV. The precursor's carbon has no sink in the model's main runs, so any that stays shuts the face, and limits the growth by assumption. A lack of deposition by the precursor alone, or a window's upper end, is therefore no sign that it's stable. In the other limit, if its carbon can also become graphite with no barrier, which may be too easy, the precursor alone still stops up to 650 °C in rev-vdW-DF2. Other residues, or fragments that don't reach bare C, can still shut the face, so that is no sign of stability either. Near or below the simulated amounts of O*, DFT's layers rebuild the face or react, so their saturation is unsure, and a real face may go on reacting.", "rev-vdW-DF2": 0.0, "r²SCAN+rVV10": 0.0, "optB88-vdW": 0.0, "RPBE": 0.0}, {"member": "NiSi(111)", "note": "Any metal from the precursor by itself grows at this compound face's rates, though it would soon cover the face, so such growth may be false. The precursor's carbon has no sink in the model's main runs, so any that stays shuts the face, and limits the growth by assumption. A lack of deposition by the precursor alone, or a window's upper end, is therefore no sign that it's stable. In the other limit, if its carbon can also become graphite with no barrier, which may be too easy, the precursor alone still stops up to 650 °C in rev-vdW-DF2. Other residues, or fragments that don't reach bare C, can still shut the face, so that is no sign of stability either. Near or below the simulated amounts of O*, DFT's layers rebuild the face or react, so their saturation is unsure, and a real face may go on reacting.", "rev-vdW-DF2": 0.0, "r²SCAN+rVV10": 0.0, "optB88-vdW": 0.0, "RPBE": 0.0}, {"member": "NiSi₂(111)", "note": "The precursor's carbon has no sink in the model's main runs, so any that stays shuts the face, and limits the growth by assumption. A lack of deposition by the precursor alone, or a window's upper end, is therefore no sign that it's stable. In the other limit, if its carbon can also become graphite with no barrier, which may be too easy, the precursor alone still stops up to 650 °C in rev-vdW-DF2. Other residues, or fragments that don't reach bare C, can still shut the face, so that is no sign of stability either. Near or below the simulated amounts of O*, DFT's layers rebuild the face or react, so their saturation is unsure, and a real face may go on reacting.", "rev-vdW-DF2": 0.0, "r²SCAN+rVV10": 0.0, "optB88-vdW": 0.0, "RPBE": 0.0}], "agreement": {"margin": 25.0, "all methods but RPBE": {"on_each_member's_sign": {"agree": 0, "disagree": 0, "too_close_to_tell": 3}, "on_each_pair's_order": {"agree": 0, "disagree": 0, "too_close_to_tell": 3}}, "all methods": {"on_each_member's_sign": {"agree": 0, "disagree": 0, "too_close_to_tell": 3}, "on_each_pair's_order": {"agree": 0, "disagree": 0, "too_close_to_tell": 3}}, "r²SCAN+rVV10 against rev-vdW-DF2": {"on_each_member's_sign": {"agree": 0, "disagree": 0, "too_close_to_tell": 3}, "on_each_pair's_order": {"agree": 0, "disagree": 0, "too_close_to_tell": 3}, "mean_difference": 0.0, "mean_absolute_difference_as_percent_of_the_mean_size": null, "mean_absolute_difference_in_changes_between_members_as_percent_of_their_mean_size": null}, "optB88-vdW against rev-vdW-DF2": {"on_each_member's_sign": {"agree": 0, "disagree": 0, "too_close_to_tell": 3}, "on_each_pair's_order": {"agree": 0, "disagree": 0, "too_close_to_tell": 3}, "mean_difference": 0.0, "mean_absolute_difference_as_percent_of_the_mean_size": null, "mean_absolute_difference_in_changes_between_members_as_percent_of_their_mean_size": null}, "RPBE against rev-vdW-DF2": {"on_each_member's_sign": {"agree": 0, "disagree": 0, "too_close_to_tell": 3}, "on_each_pair's_order": {"agree": 0, "disagree": 0, "too_close_to_tell": 3}, "mean_difference": 0.0, "mean_absolute_difference_as_percent_of_the_mean_size": null, "mean_absolute_difference_in_changes_between_members_as_percent_of_their_mean_size": null}}}]}